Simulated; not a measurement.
{"formula": "NaAtO3", "space_group": "Pnma", "property": "band gap", "method": {"name": "HSE06, without phonons or spin–orbit coupling, but for the values that name the coupling", "program": "dft", "known_error": "We have no test against measurement on compounds of Po or At, and in our tests on 56 of Tl, Pb or Bi, HSE06 without spin–orbit coupling missed the measured gap by 0.5 eV on average, and was usually too wide."}, "notes": ["The change that spin–orbit coupling makes to the gap is from HSE06 made self-consistent with it.", "In our tests on 16 gaps under 4 eV, HSE06 with the coupling was 0.2 eV narrower than measured on average, and it can be 1 eV narrower in an ionic crystal.", "Coordinates of k are in the reciprocal axes of the conventional cell.", "The remaining notes are on the crystal's structure and ground state.", "Nearly all the compounds of At from which the hull is built are copies of like elements' compounds, so a missing competing phase is likelier than usual.", "Spin–orbit coupling, left out unless a result names it, is strong in At. In our r²SCAN tests it raised four astatides' formation energies by 0.2 eV per At atom, lowered KAtF₄'s by as much, and narrowed the astatides' gaps by up to 0.9 eV."], "structure": {"cell": {"a": 6.336, "b": 7.615, "c": 5.858}, "sites": [["Na", "4a", 0, 0, 0], ["At", "4c", 0.0218, 0.25, 0.4992], ["O", "4c", 0.4011, 0.25, 0.6996], ["O", "8d", 0.1577, 0.5699, 0.6411]], "relaxed_in": "r²SCAN", "starting_structure": "a guess, made by putting other elements into another crystal's structure, with its cell estimated from like compounds, by learned potentials and a fit to DFT's volumes"}, "values": {"band_gap_eV": 4.79, "gap_type": "indirect", "valence_top_at": "zone-boundary point k = (0, 0.5, 0)", "conduction_bottom_at": "Γ", "least_direct_gap_eV": 4.87, "least_direct_gap_at": "Γ", "band_gap_with_spin_orbit_eV": 4.22, "least_direct_gap_with_spin_orbit_eV": 4.29}, "ground_state": {"method": "r²SCAN", "program": "dft", "energy_above_hull_meV_per_atom": 0, "band_gap_eV": 3.85, "band_gap_with_spin_orbit_eV": 3.25, "magnetic_order": "none"}, "run_times": {"this_property": ["HSE06 single point with band energies, 2 runs (20 atoms): 37 s (24 k-points, bands at 5 k-points) and 39 s (3×3×3 k-mesh, bands at 2 k-points) on 16 vCPUs (Intel Xeon).", "HSE06+SOC single point with band energies (20 atoms, 3×3×3 k-mesh, bands at 2 k-points): 7.6 min on 16 vCPUs (Intel Xeon).", "Together these used 2.4 vCPU-hours."]}}